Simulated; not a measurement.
{"formula": "Ra2CaWO6", "space_group": "Fm-3m", "property": "effective masses", "method": {"name": "r²SCAN without spin–orbit coupling or phonons, as the bare bands' conductivity masses, averaged over each edge's carriers at 300 K", "program": "The DFT code and BoltzTraP2 26.3.1", "known_error": "In our tests against HSE06 with spin–orbit coupling, r²SCAN's mean masses were 8% off for the electrons of 12 semiconductors and 13% off for the holes of nine, which were mostly too light."}, "notes": ["The distance to the next band is the least at one k-point, among the states within 0.1 eV of the edge.", "The remaining notes are on the crystal's structure and ground state.", "Nearly all the compounds of Ra from which the hull is built are copies of like elements' compounds, so a missing competing phase is likelier than usual.", "In a wide-gap oxide of Ti, V, Nb, Ta, Mo or W, the gap in r²SCAN is typically 0 to 15% below the measured edge of absorption, by our tests."], "values": {"electron_mass_mₑ": 0.84, "electron_density_of_states_mass_mₑ": 2.0, "effective_density_of_conduction_states_at_300_K_per_cm3": 7.1e+19, "conduction_bottom_at": "X", "distance_to_the_next_conduction_band_eV": 0.96, "hole_mass_mₑ": 2.8, "hole_density_of_states_mass_mₑ": 11, "effective_density_of_valence_states_at_300_K_per_cm3": 9.8e+20, "valence_top_at": "Γ", "distance_to_the_next_valence_band_eV": 0.0}, "structure": {"cell": {"a": 8.503}, "sites": [["Ra", "8c", 0.25, 0.25, 0.25], ["Ca", "4a", 0, 0, 0], ["W", "4b", 0.5, 0.5, 0.5], ["O", "24e", 0.2728, 0, 0]], "relaxed_in": "r²SCAN", "starting_structure": "a guess, made by putting other elements into another crystal's structure, with its cell estimated from like compounds, by learned potentials and a fit to DFT's volumes"}, "ground_state": {"method": "r²SCAN", "program": "dft", "energy_above_hull_meV_per_atom": 0, "magnetic_order": "none"}, "notes_on_the_results": {"notes": ["Three bands meet at the valence top, to within 5 meV."]}, "run_times": {"this_property": ["r²SCAN single point with band energies, 4 runs (10 atoms, 4×4×4 k-mesh): from 7 s (bands at 7 k-points) to 27 s (bands at 116 k-points) on 4 vCPUs (Intel Xeon), summing to 51 s.", "r²SCAN single point with band energies, 3 runs (10 atoms, 4×4×4 k-mesh): from 9 s (bands at 234 k-points) to 17 s (bands at 320 k-points) on 16 vCPUs (Intel Xeon), summing to 40 s.", "BoltzTraP2, band interpolation and Boltzmann transport (10 atoms, 9 bands, 345 irreducible k-points): 10 s on 4 vCPUs (AMD EPYC).", "Together these used 15 vCPU-minutes."]}}